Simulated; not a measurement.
{"property": "wetting of a surface by a metal: the energies of its first pseudomorphic layers", "metal": "Ti", "substrate": "Al(111)", "series": ["Whole layers on Al(111), by the metal", "Whole layers of Ti, by the substrate"], "slab": "The slab was cut from the bulk crystal, and its lowest 2 atoms are held. Its cell has 8 atoms.", "method": "Plane-wave PAW DFT, with a dipole correction, a 17×17 k-mesh and 0.15 eV of Gaussian smearing, from which the energies are extrapolated to none. r²SCAN+rVV10 (cutoff 450 eV) chose the structures. PBEsol (420 eV), rev-vdW-DF2 (420 eV) and RPBE (420 eV) relaxed those again wherever they give a value, with no wider search. Each of these has its own lattice constant. In the DFT code each final energy had a search for lower electronic states with collinear spins, which doesn't try every magnetic order. There is no spin–orbit, zero-point or thermal term, and no vibrations were calculated. The free atom is in each method's lowest state, which needn't be the real atom's.", "search": "Each layer has one atom in the face's smallest cell. It was relaxed from each deep hollow of the best stack so far. Each method then relaxed the best again from a shifted start with no symmetry, while the other places may be saddles. The buried layer began as the first, with its atom and the substrate's top one swapped. The face's smallest cell allows nothing with a longer period, such as a slightly denser or looser layer, a dislocation, a ripple, or an alloy or antiferromagnetic order within a layer, any of which could lie lower. The clean face is unreconstructed too, which favours wetting where the real one reconstructs.", "definitions": "A layer's energy is the best stack's with it less the best without it, for each atom, over the unstrained bulk metal. If the first is negative, a whole layer is lower than large islands on this bare surface, so the metal wets it in equilibrium. If it's positive, this pseudomorphic layer alone doesn't wet.", "known_errors": "This method missed our own mark against measurements. In r²SCAN+rVV10 the first layer's sign gave the observed growth in 29 of 35 pairs, and wrongly said 'wets' in 1 and 'does not wet' in 5, while guessing that metals alone are wetted gets 29. Most of the latter misses are cobalt's. Real growth needn't be in equilibrium, and no nitride or carbide was among those pairs. On twelve of their own faces, metals' layers, which should be zero, were within 0.04 eV of it (about 1% of their cohesive energies). The smallest cell can hold a layer that isn't stable. Growing a stack layer by layer can miss a lower one. ", "layers'_energies_over_the_bulk_metal_eV": {"layer 1": {"r²SCAN+rVV10": 0.34, "PBEsol": 0.38, "rev-vdW-DF2": 0.4, "RPBE": 0.34}, "layer 2": {"r²SCAN+rVV10": -0.03, "PBEsol": -0.08, "rev-vdW-DF2": -0.1, "RPBE": -0.05}, "layer 3": {"r²SCAN+rVV10": 0.08, "PBEsol": 0.04, "rev-vdW-DF2": 0.04, "RPBE": 0.06}}, "agreement_on_the_sign": {"layer 1": "all 4 methods agree", "layer 2": "too close to tell, as a value is within 0.04 eV of zero", "layer 3": "too close to tell, as a value is within 0.04 eV of zero"}, "first_layer's_change_of_the_surface_energy_J_per_m2": {"r²SCAN+rVV10": 0.8, "PBEsol": 0.88, "rev-vdW-DF2": 0.91, "RPBE": 0.75}, "first_layer's_binding_against_free_atoms_eV": {"r²SCAN+rVV10": 4.53, "PBEsol": 5.44, "rev-vdW-DF2": 4.98, "RPBE": 4.48}, "first_layer_buried_under_the_substrate's_top_layer_over_lying_on_it_eV": {"r²SCAN+rVV10": -0.85, "PBEsol": -0.86, "rev-vdW-DF2": -0.87, "RPBE": -0.79}, "free_atom's_unpaired_electrons": {"r²SCAN+rVV10": 4.0, "PBEsol": 4.0, "rev-vdW-DF2": 3.5, "RPBE": 3.7}, "bulk_metal_cohesive_energy_eV": {"r²SCAN+rVV10": 4.87, "PBEsol": 5.82, "rev-vdW-DF2": 5.38, "RPBE": 4.81}, "in_r²SCAN+rVV10": {"surface_cell_ang": [[2.821, 0.0], [1.41, 2.443]], "bulk_metal": "hcp, with a = 2.928 Å and c = 4.625 Å", "principal_strains_of_the_layers_percent": {"against its own hcp (0001)": [-3.7, -3.7]}, "clean_slab": {"work_function_eV": 4.18}, "with 1 layer": {"neighbours_beneath_from_the_first_layer_up": ["3 Al at 2.77 Å, and straight above Al at a depth of 4.53 Å"], "top_layer's_other_places_over_this_one_eV": {"3 Al at 2.78 Å, and straight above Al at a depth of 6.88 Å": 0.01}, "Hirshfeld_moments_from_the_first_layer_up_muB": [1.34], "top_layer's_d_band_centre_within_-10_to_8_eV_of_the_Fermi_level_eV": 1.24, "work_function_eV": 4.44, "atoms_ang": ["Al 1.410 0.814 2.000", "Al 2.821 1.629 4.303", "Al 0.000 0.002 6.605", "Al 1.410 0.818 8.915", "Al 2.821 1.633 11.224", "Al 0.000 0.006 13.533", "Al 1.410 0.822 15.846", "Al 2.821 1.638 18.139", "Ti 5.642 3.268 20.380"]}, "with 2 layers": {"neighbours_beneath_from_the_first_layer_up": ["3 Al at 2.83 Å, and straight above Al at a depth of 4.61 Å", "3 Ti at 2.76 Å, and straight above Al at a depth of 9.17 Å"], "top_layer's_other_places_over_this_one_eV": {"3 Ti at 2.76 Å, and straight above Al at a depth of 4.54 Å": 0.01}, "Hirshfeld_moments_from_the_first_layer_up_muB": [-0.2, 1.31], "top_layer's_d_band_centre_within_-10_to_8_eV_of_the_Fermi_level_eV": 1.24, "work_function_eV": 4.17, "atoms_ang": ["Al 1.410 0.814 2.000", "Al 2.821 1.629 4.303", "Al 0.000 0.000 6.613", "Al 1.410 0.814 8.928", "Al 2.821 1.628 11.237", "Al 0.000 -0.001 13.546", "Al 1.410 0.813 15.876", "Al 2.821 1.628 18.170", "Ti 5.642 3.256 20.483", "Ti 8.463 4.885 22.712"]}, "with 3 layers": {"neighbours_beneath_from_the_first_layer_up": ["3 Al at 2.81 Å, and straight above Al at a depth of 4.57 Å", "3 Ti at 2.92 Å, and straight above Al at a depth of 9.32 Å", "2 Ti at 2.79 Å and 1 Ti at 2.80 Å, and straight above Ti at a depth of 4.70 Å"], "top_layer's_other_places_over_this_one_eV": {"3 Ti at 2.79 Å, and straight above Al at a depth of 6.96 Å": 0.02}, "Hirshfeld_moments_from_the_first_layer_up_muB": [0.19, -0.17, 1.31], "top_layer's_d_band_centre_within_-10_to_8_eV_of_the_Fermi_level_eV": 1.27, "work_function_eV": 4.23, "atoms_ang": ["Al 1.410 0.814 2.000", "Al 2.821 1.629 4.303", "Al 0.000 0.001 6.608", "Al 1.410 0.817 8.919", "Al 2.821 1.630 11.229", "Al 0.000 0.004 13.537", "Al 1.410 0.821 15.858", "Al 2.821 1.636 18.145", "Ti 5.642 3.264 20.430", "Ti 8.463 4.892 22.854", "Ti 9.874 5.704 25.126"]}, "with the buried layer": {"top_atoms_ang": ["Al 0.000 -0.002 13.481", "Al 1.410 0.812 15.799", "Ti 2.821 1.627 18.074", "Al 4.232 2.441 20.402"]}}, "run_times": ["r²SCAN+rVV10 relaxation of a bulk metal in the DFT code, 2 runs (1 to 2 atoms): 7 to 12 s each on 8 vCPUs (AMD EPYC).", "r²SCAN+rVV10 relaxation of a clean slab (8 atoms): 24 s on 16 vCPUs (AMD EPYC).", "r²SCAN+rVV10 relaxation of whole layers, with the search for lower states, in the DFT code, 8 runs (9 to 11 atoms): 58 to 157 s each on 8 vCPUs (AMD EPYC).", "r²SCAN+rVV10 relaxation of whole layers from a shifted start, with no symmetry, in the DFT code, 4 runs (9 to 11 atoms): 20 to 136 s each on 8 vCPUs (AMD EPYC).", "PBEsol relaxation of a bulk metal in the DFT code, 2 runs (1 to 2 atoms): 5 to 9 s each on 8 vCPUs (AMD EPYC).", "PBEsol relaxation of a clean slab (8 atoms): 3 s on 16 vCPUs (AMD EPYC).", "PBEsol relaxation of whole layers, with the search for lower states, in the DFT code, 4 runs (9 to 11 atoms): 40 to 145 s each on 8 vCPUs (AMD EPYC).", "PBEsol relaxation of whole layers from a shifted start, with no symmetry, in the DFT code, 4 runs (9 to 11 atoms): 21 to 71 s each on 8 vCPUs (AMD EPYC).", "rev-vdW-DF2 relaxation of a bulk metal in the DFT code, 2 runs (1 to 2 atoms): 6 to 9 s each on 8 vCPUs (AMD EPYC).", "rev-vdW-DF2 relaxation of a clean slab (8 atoms): 5 s on 16 vCPUs (AMD EPYC).", "rev-vdW-DF2 relaxation of whole layers, with the search for lower states, in the DFT code, 4 runs (9 to 11 atoms): 34 to 113 s each on 8 vCPUs (AMD EPYC).", "rev-vdW-DF2 relaxation of whole layers from a shifted start, with no symmetry, in the DFT code, 4 runs (9 to 11 atoms): 20 to 88 s each on 8 vCPUs (AMD EPYC).", "RPBE relaxation of a bulk metal in the DFT code, 2 runs (1 to 2 atoms): 6 to 9 s each on 8 vCPUs (AMD EPYC).", "RPBE relaxation of a clean slab (8 atoms): 4 s on 16 vCPUs (AMD EPYC).", "RPBE relaxation of whole layers, with the search for lower states, in the DFT code, 4 runs (9 to 11 atoms): 35 to 118 s each on 8 vCPUs (AMD EPYC).", "RPBE relaxation of whole layers from a shifted start, with no symmetry, in the DFT code, 4 runs (9 to 11 atoms): 21 to 149 s each on 8 vCPUs (AMD EPYC).", "r²SCAN+rVV10 single point of a clean slab, with the search for lower states, in the DFT code (8 atoms): 26 s on 16 vCPUs (AMD EPYC).", "r²SCAN+rVV10 states of a free atom in the DFT code (1 atoms): 146 s on 8 vCPUs (AMD EPYC).", "PBEsol single point of a clean slab, with the search for lower states, in the DFT code (8 atoms): 18 s on 16 vCPUs (AMD EPYC).", "PBEsol states of a free atom in the DFT code (1 atoms): 24 s on 8 vCPUs (AMD EPYC).", "rev-vdW-DF2 single point of a clean slab, with the search for lower states, in the DFT code (8 atoms): 20 s on 16 vCPUs (AMD EPYC).", "rev-vdW-DF2 states of a free atom in the DFT code (1 atoms): 72 s on 8 vCPUs (AMD EPYC).", "RPBE single point of a clean slab, with the search for lower states, in the DFT code (8 atoms): 19 s on 16 vCPUs (AMD EPYC).", "RPBE states of a free atom in the DFT code (1 atoms): 65 s on 8 vCPUs (AMD EPYC)."]}